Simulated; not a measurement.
{"material": "P4/nmm ZrSiS(001) on Fm-3m PbS(110)", "family": "metals on semiconductors and insulators", "design": {"substrate": "PbS", "film": "ZrSiS", "fit": 1}, "method": "One abrupt interface between two stoichiometric slabs in vacuum, at 0 K, with the film strained to the substrate. Indices are on the axes of each space group's standard setting. Each crystal was relaxed beforehand in r²SCAN+rVV10 in VASP. The learned potential PET-MAD ranked its faces and endings, and with D3 chose the arrangement, and but for magnetic metals and some other magnets set the film's thinning and inner displacements and each slab's far face, which DFT holds as they are. r²SCAN+rVV10 in our DFT code (PAW, 480 eV, dipole correction) relaxed up to 6 Å on each side of the interface, and the same atoms of each slab alone, for up to three pairs of endings. The values are those of the pair with the highest work of separation less the cost of its two cuts, which is the potential's less what the bare slabs gain in DFT. Band edges are those of the unstrained bulk crystals in HSE06, plus any spin–orbit shift, lined up by the atoms' potentials in each slab's middle, and followed to the interface along any field there. The spin–orbit shifts of PbS are HSE06's own, on that build. They're how far the whole zone's edges move, against the mean potential, when the coupling is turned on.", "check_against_measurements": {"summary": "The barriers were compared with published measurements on 249 pairs, whatever face was measured and with a pair's two barriers related by its measured gap, and were 0.45 eV off for electrons and 0.53 for holes (root mean square), with the largest misses on wide gaps. Their differences between two substrates under one metal beat predicting none, though for electrons only narrowly without the gaps of over 5 eV, but those between two metals on one substrate didn't: they were 0.44 eV off against 0.38, though 70% of those measured at 0.2 eV or more had the right sign. The works were compared with those of 62 pairs, mostly from liquid drops on ceramics or glass and then raised by 28% (the median by which the solid metals' calculated surface energies exceed their liquids' measured surface tensions), and were 0.76 J/m² too high on average, most of all on nitrides, SiC and diamond, and their differences were worse than predicting none (1.04 against 0.54 J/m²). The dipole is unchecked. Where two metals' barriers were calculated to differ by 0.65 eV or more, the measured difference was typically a third of that, so a ranking of metals is the calculation's, and may not hold in real contacts. The 25 electron barriers that were calculated at 0.6 eV or less, with 1.5 eV or more for holes, were 0.5 eV too low on average. About a fifth of the library was added after this comparison: most of its magnets, ordered alloys and semimetals, every crystal of over 24 atoms, and those with Pr, Nd or a noble gas. Eleven electron barriers with those metals, seven of them Cr's, were then 0.77 eV off, or 0.43 without Cr on BN, which was 2.2 eV too low. Three more were stopped unfinished.", "properties": {"electron barrier": {"bar": "missed, with an error in a change of substrate of 0.63 eV, against a bar of 0.40 and 1.31 for predicting no change", "least_change_taken_as_resolved": "0.65 eV"}, "hole barrier": {"bar": "missed, with an error in a change of substrate of 0.80 eV, against a bar of 0.40 and 1.71 for predicting no change", "least_change_taken_as_resolved": "0.8 eV"}}, "failed": {"a barrier's change between two metals on one substrate": "an error of 0.44 eV, against a bar of 0.40 and 0.38 for predicting no change", "work of separation": "an error in a change of 1.04 J/m², against a bar of 0.45 and 0.54 for predicting no change"}}, "known_limit": "Against measurements of liquid metals on crystals with a gap, this method's works of separation did worse than predicting no change. They are those of ideal, clean faces, and can be many times the measured ones, above all on diamond, SiC and nitrides. Our DFT code often warns that a k-mesh, which is shifted off Γ, lacks the crystal's symmetry. For 107 bulk crystals with that warning, the HSE06 gaps were within 0.1 eV of VASP's. Its effect on the slabs is untested.", "warnings": ["Nothing tests how far the two crystals would react in time, or whether this interface could be grown. Other faces, endings or oxygen contents can give very different values."], "caution": "Some of these results are doubtful; see the notes after them.", "substrate": {"formula": "PbS", "space_group": "Fm-3m", "lattice_lengths_A": [5.944, 5.944, 5.944], "face": "(110)", "cells_in_the_ending": 1, "outer_planes_before_relaxing": "PbS, PbS at 2.1 Å", "on_the_relaxed_bare_face": "each element's outermost atom lies at a depth of 0.0 Å for Pb and 0.1 Å for S", "hse06_gap_eV": 0.3, "r2scan_rvv10_gap_without_spin_orbit_coupling_eV": 0.59, "spin_orbit_coupling_included": true, "bare_ionisation_energy_eV": 4.56, "bare_electron_affinity_eV": 4.26}, "film": {"formula": "ZrSiS", "space_group": "P4/nmm", "lattice_lengths_A": [3.544, 3.544, 8.116], "face": "(001)", "cells_in_the_ending": 1, "outer_planes_before_relaxing": "S, Zr at 0.9 Å", "on_the_relaxed_bare_face": "each element's outermost atom lies at a depth of 0.0 Å for S, 1.0 Å for Zr and 3.1 Å for Si", "note": "The lattice lengths are the unstrained crystal's, and the bare levels the strained film's.", "bare_work_function_eV": 4.82}, "fit": "6 cells of ZrSiS(001) on 3 of PbS(110), with [100] along [1-1-2], in 75.0 Å² and 138 atoms; the film is strained by +2.7% and −3.2% in the plane and +0.4% along its normal", "values": {"electron_barrier_eV": 0.25, "hole_barrier_eV": 0.05, "work_of_separation_J_per_m2": 0.35, "shortest_distance_across_A": 3.17, "interface_dipole_eV": 0.31}, "standard_errors": {"electron_barrier_eV": 0.2, "hole_barrier_eV": 0.2, "interface_dipole_eV": 0.2}, "definitions": {"electron_barrier_eV": "The substrate's conduction edge less the Fermi level.", "hole_barrier_eV": "The Fermi level less the substrate's valence edge.", "work_of_separation_J_per_m2": "The energy to part the interface into two relaxed slabs, with the film still strained.", "shortest_distance_across_A": "The shortest distance between an atom of the substrate and one of the film.", "interface_dipole_eV": "How far joining raises the film's levels against the substrate's, from where a common vacuum level puts them.", "standard_errors": "Rough allowances for tied endings, a field in a slab, charge in r²SCAN's bands or a semimetal's gap on the k-mesh. They aren't statistical, and leave out the method's own error."}, "search": ["the learned potential PET-MAD, with D3's dispersion, relaxed 32 placings, and has a work of separation of 0.39 J/m² for this one", "PbS ends, before relaxing and in one cell of its face, in PbS, PbS at 2.1 Å", "ZrSiS ends, before relaxing and in one cell of its face, in S, Zr at 0.9 Å"], "other_endings": [], "bonding": "shortest distance across 3.17 Å (S–Pb, the film's atom first); contacts within 1.17 times their covalent radii and 0.7 Å of both atoms' shortest: none", "structure": {"cell_A": [[4.203, 5.944, 0.0], [-8.407, 5.944, 0.0], [0.0, 0.0, 51.84]], "symbols": "Pb S Pb S Pb S Pb S Pb S Pb S Pb S Pb S Pb S Pb S Pb S Pb S Pb S Pb S Pb S Pb S Pb S Pb S Pb S Pb S Pb S Pb S Pb S Pb S Pb S Pb S Pb S Pb S Pb S Pb S Pb S Pb S Pb S S Zr Si Si Zr S S Zr Si Si Zr S S Zr Si Si Zr S S Zr Si Si Zr S S Zr Si Si Zr S S Zr Si Si Zr S S Zr Si Si Zr S S Zr Si Si Zr S S Zr Si Si Zr S S Zr Si Si Zr S S Zr Si Si Zr S S Zr Si Si Zr S", "substrate_atoms": 66, "positions_from_the_learned_potential_A": [[-4.2, 6.17, 6.8], [-4.21, 8.83, 6.87], [-2.1, 8.96, 8.71], [-2.1, 5.98, 8.65], [-4.2, 6.03, 11.02], [-4.2, 8.81, 11.04], [-2.1, 8.92, 13.04], [-2.1, 5.94, 13.04], [-4.2, 5.94, 15.14], [-4.2, 8.92, 15.14], [-2.1, 8.92, 17.24], [-2.1, 5.94, 17.24], [-4.2, 5.94, 19.34], [-4.2, 8.92, 19.34], [-2.1, 8.92, 21.45], [-2.1, 5.94, 21.45], [-4.21, 6.03, 23.5], [-4.21, 8.82, 23.43], [-2.1, 8.98, 25.76], [-2.06, 6.02, 25.85], [-4.19, 6.15, 27.68], [-4.18, 8.87, 27.66], [0.0, 0.22, 6.8], [-0.0, 2.88, 6.87], [2.1, 3.02, 8.71], [-6.3, 5.98, 8.65], [-0.0, 0.08, 11.02], [0.0, 2.87, 11.04], [2.1, 2.97, 13.04], [-6.3, 5.94, 13.04], [0.0, 0.0, 15.14], [-0.0, 2.97, 15.14], [-6.3, 8.92, 17.24], [-6.3, 5.94, 17.24], [0.0, 0.0, 19.34], [-0.0, 2.97, 19.34], [2.1, 2.97, 21.45], [-6.3, 5.94, 21.45], [0.01, 0.07, 23.5], [0.03, 2.87, 23.43], [2.09, 3.02, 25.82], [-6.29, 6.01, 25.7], [0.01, 0.13, 27.62], [-0.02, 2.86, 27.64], [0.0, 6.17, 6.8], [-0.0, 8.83, 6.87], [-2.1, 3.02, 8.71], [2.1, 5.98, 8.65], [-0.0, 6.03, 11.02], [0.0, 8.81, 11.04], [-2.1, 2.97, 13.04], [2.1, 5.94, 13.04], [-0.0, 5.94, 15.14], [-4.2, 2.97, 15.14], [-2.1, 2.97, 17.24], [2.1, 5.94, 17.24], [-0.0, 5.94, 19.34], [-4.2, 2.97, 19.34], [-2.1, 2.97, 21.45], [2.1, 5.94, 21.45], [0.01, 6.02, 23.51], [-0.0, 8.82, 23.42], [-2.07, 3.04, 25.77], [2.06, 6.01, 25.78], [0.04, 6.23, 27.74], [-4.18, 2.98, 27.56], [-1.15, 7.03, 45.04], [-0.8, 4.55, 44.09], [-2.2, 5.54, 41.91], [0.25, 6.04, 41.94], [-1.15, 7.02, 39.76], [-0.8, 4.55, 38.87], [-1.15, 7.02, 36.88], [-0.8, 4.55, 35.99], [-2.2, 5.54, 33.81], [0.25, 6.03, 33.84], [-1.14, 7.04, 31.68], [-0.81, 4.58, 30.7], [1.65, 5.04, 45.04], [-6.41, 8.51, 44.09], [0.6, 3.56, 41.91], [-5.35, 10.0, 41.94], [1.65, 5.04, 39.76], [-6.41, 8.51, 38.87], [1.65, 5.04, 36.88], [-6.41, 8.51, 35.99], [0.6, 3.56, 33.82], [-5.35, 9.99, 33.83], [1.64, 5.03, 31.68], [-6.41, 8.5, 30.69], [-3.96, 9.01, 45.04], [-3.6, 6.53, 44.09], [-5.01, 7.52, 41.91], [-2.55, 8.02, 41.94], [-3.96, 9.01, 39.76], [-3.61, 6.53, 38.87], [-3.96, 9.01, 36.88], [-3.6, 6.53, 35.99], [-5.0, 7.52, 33.81], [-2.56, 8.02, 33.83], [-3.96, 9.01, 31.64], [-3.6, 6.51, 30.71], [-3.25, 4.05, 45.04], [1.3, 7.52, 44.09], [-0.1, 8.51, 41.91], [-1.85, 3.06, 41.94], [-3.26, 4.05, 39.76], [1.3, 7.52, 38.87], [-3.26, 4.05, 36.88], [1.3, 7.52, 35.99], [-0.1, 8.51, 33.82], [-1.85, 3.06, 33.83], [-3.26, 4.04, 31.66], [1.3, 7.49, 30.68], [-0.45, 2.07, 45.04], [-4.3, 11.48, 44.09], [2.7, 6.53, 41.91], [-7.46, 7.03, 41.94], [-0.45, 2.07, 39.76], [-4.31, 11.48, 38.87], [-0.45, 2.07, 36.88], [-4.3, 11.48, 35.99], [2.7, 6.53, 33.81], [-7.46, 7.03, 33.84], [-0.45, 2.09, 31.65], [-4.31, 11.5, 30.71], [-6.06, 6.04, 45.04], [-1.5, 9.5, 44.09], [-2.91, 10.49, 41.91], [-4.65, 5.04, 41.94], [-6.06, 6.03, 39.76], [-1.5, 9.5, 38.87], [-6.06, 6.03, 36.88], [-1.5, 9.5, 35.99], [-2.91, 10.49, 33.81], [-4.66, 5.04, 33.84], [-6.06, 6.03, 31.68], [-1.51, 9.52, 30.7]], "relaxed_positions_A": [[-4.2, 6.17, 6.8], [-4.21, 8.83, 6.87], [-2.1, 8.96, 8.71], [-2.1, 5.98, 8.65], [-4.2, 6.03, 11.02], [-4.2, 8.81, 11.04], [-2.1, 8.92, 13.04], [-2.1, 5.94, 13.04], [-4.2, 5.94, 15.14], [-4.2, 8.92, 15.14], [-2.1, 8.92, 17.24], [-2.1, 5.94, 17.24], [-4.2, 5.94, 19.34], [-4.2, 8.92, 19.34], [-2.1, 8.92, 21.45], [-2.1, 5.94, 21.45], [-4.21, 6.04, 23.47], [-4.22, 8.83, 23.46], [-2.1, 9.0, 25.76], [-2.08, 6.02, 25.84], [-4.23, 6.15, 27.62], [-4.17, 8.88, 27.72], [0.0, 0.22, 6.8], [-0.0, 2.88, 6.87], [2.1, 3.02, 8.71], [-6.3, 5.98, 8.65], [-0.0, 0.08, 11.02], [0.0, 2.87, 11.04], [2.1, 2.97, 13.04], [-6.3, 5.94, 13.04], [0.0, 0.0, 15.14], [0.0, 2.97, 15.14], [-6.3, 8.92, 17.24], [-6.3, 5.94, 17.24], [0.0, 0.0, 19.34], [0.0, 2.97, 19.34], [2.1, 2.97, 21.45], [-6.3, 5.94, 21.45], [0.01, 0.09, 23.46], [0.03, 2.89, 23.45], [2.1, 3.04, 25.82], [-6.29, 6.01, 25.67], [0.01, 0.17, 27.55], [-0.03, 2.88, 27.66], [0.0, 6.17, 6.8], [-0.0, 8.83, 6.87], [-2.1, 3.02, 8.71], [2.1, 5.98, 8.65], [-0.0, 6.03, 11.02], [0.0, 8.81, 11.04], [-2.1, 2.97, 13.04], [2.1, 5.94, 13.04], [0.0, 5.94, 15.14], [-4.2, 2.97, 15.14], [-2.1, 2.97, 17.24], [2.1, 5.94, 17.24], [0.0, 5.94, 19.34], [-4.2, 2.97, 19.34], [-2.1, 2.97, 21.45], [2.1, 5.94, 21.45], [0.01, 6.03, 23.46], [-0.01, 8.83, 23.45], [-2.07, 3.07, 25.74], [2.06, 6.0, 25.75], [0.04, 6.22, 27.66], [-4.17, 2.97, 27.56], [-1.16, 7.03, 45.08], [-0.8, 4.55, 44.12], [-2.21, 5.54, 41.95], [0.25, 6.04, 41.97], [-1.16, 7.03, 39.8], [-0.81, 4.55, 38.91], [-1.16, 7.03, 36.91], [-0.8, 4.55, 36.03], [-2.21, 5.54, 33.83], [0.25, 6.04, 33.85], [-1.15, 7.04, 31.67], [-0.82, 4.58, 30.7], [1.65, 5.05, 45.08], [-6.41, 8.52, 44.12], [0.59, 3.56, 41.95], [-5.36, 10.0, 41.97], [1.65, 5.05, 39.8], [-6.41, 8.51, 38.91], [1.65, 5.05, 36.91], [-6.41, 8.51, 36.03], [0.6, 3.56, 33.83], [-5.35, 10.0, 33.84], [1.64, 5.03, 31.67], [-6.41, 8.5, 30.68], [-3.96, 9.01, 45.08], [-3.61, 6.54, 44.12], [-5.01, 7.52, 41.95], [-2.56, 8.02, 41.97], [-3.96, 9.01, 39.8], [-3.61, 6.53, 38.91], [-3.96, 9.01, 36.91], [-3.61, 6.53, 36.03], [-5.01, 7.52, 33.82], [-2.56, 8.02, 33.84], [-3.96, 9.01, 31.62], [-3.59, 6.52, 30.71], [-3.26, 4.06, 45.08], [1.3, 7.53, 44.12], [-0.11, 8.51, 41.95], [-1.85, 3.07, 41.97], [-3.26, 4.06, 39.8], [1.3, 7.52, 38.91], [-3.26, 4.06, 36.91], [1.3, 7.52, 36.03], [-0.1, 8.51, 33.83], [-1.86, 3.06, 33.84], [-3.26, 4.04, 31.65], [1.31, 7.5, 30.68], [-0.46, 2.08, 45.08], [-4.31, 11.49, 44.12], [2.7, 6.53, 41.95], [-7.46, 7.03, 41.97], [-0.46, 2.07, 39.8], [-4.31, 11.49, 38.91], [-0.46, 2.07, 36.91], [-4.31, 11.49, 36.03], [2.7, 6.53, 33.82], [-7.46, 7.03, 33.84], [-0.45, 2.09, 31.64], [-4.32, 11.5, 30.71], [-6.06, 6.04, 45.08], [-1.5, 9.51, 44.12], [-2.91, 10.5, 41.95], [-4.66, 5.05, 41.97], [-6.06, 6.04, 39.8], [-1.51, 9.51, 38.91], [-6.06, 6.04, 36.91], [-1.51, 9.5, 36.03], [-2.91, 10.5, 33.82], [-4.66, 5.04, 33.84], [-6.06, 6.04, 31.67], [-1.51, 9.52, 30.68]], "largest_force_eV_per_A": 0.009}, "notes_on_the_results": {"warnings": ["Spin–orbit coupling may close or invert PbS's gap, so its edges may be out by a few tenths of an eV.", "The Fermi level has reached r²SCAN's own valence band, whose carriers hold it back, so the barriers are less sure. The edges are read just behind the relaxed atoms.", "ZrSiS has few states at its Fermi level, which its faces, strain or doping can therefore move, and it's calculated without spin–orbit coupling.", "The comparison with measurements had no search of the whole zone, and took every spin–orbit shift from r²SCAN, so it doesn't test how the edges of PbS are found here."]}, "run_times": ["structure search with the learned potential PET-MAD and D3 (138 atoms): 193 s on 16 vCPUs (Intel Xeon).", "r²SCAN+rVV10 potentials and edges of a bulk crystal in our DFT code (2 atoms): 5 s on 16 vCPUs (AMD EPYC).", "HSE06 band edges of a bulk crystal in our DFT code (2 atoms): 8 s on 16 vCPUs (AMD EPYC).", "r²SCAN+rVV10 relaxation of a slab in our DFT code, 3 runs (66 to 138 atoms): 56 to 254 s each on 16 vCPUs (Intel Xeon).", "r²SCAN+rVV10 single point of a slab in our DFT code (138 atoms): 404 s on 60 vCPUs (Intel Xeon).", "r²SCAN+rVV10 single point of a slab in our DFT code, 2 runs (66 to 72 atoms): 180 to 286 s each on 16 vCPUs (Intel Xeon).", "HSE06 band edges of PbS, at listed points and over the zone, in our DFT code (2 atoms): 9 s on 16 vCPUs (AMD EPYC).", "HSE06 band edges of PbS over the zone, without and with spin–orbit coupling, each started from r²SCAN, in our DFT code (2 atoms): 54 s on 16 vCPUs (Intel Xeon)."]}